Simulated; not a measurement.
{"property": "ideal tensile strength", "host": "WC", "host_structure": "WC-type", "load": "tension along [0 0 0 1]", "hydrostatic_pressure_GPa": 4, "series": ["The ideal strength of WC-type WC in tension along [0 0 0 1], by pressure"], "definition": "The crystal is stretched along [0 0 0 1], which is z, with its atoms and the other five stresses relaxed. The x axis is along [2 -1 -1 0]. The pressure, which is negative in tension, is applied first and kept. Strains are from that state, and stresses are beyond it. The ideal strength is the first peak of the true stress against the engineering strain, along a path that keeps the cell's periodicity and the symmetry that the load leaves. It is an upper bound for a crystal with no defects, and real ones usually fail far below it.", "method": "r²SCAN, PBEsol and RPBE each relaxed the crystal and followed its own path, in VASP 6.6.1 (a patched build), in a cell of 2 atoms with 9,261 k-points and Methfessel–Paxton smearing of 0.2 eV. All values are from plane waves to 600 eV and the PAW datasets W_sv_GW and C_GW_new. Stresses were corrected for the basis's Pulay stress. An optimiser of ours relaxed whatever the load's symmetry leaves free, until what was left should change the stress by about 1% or 0.02 GPa, though a point, even the peak, can be some 6% high where the crystal is about to give way. The highest point was then nudged, within that symmetry, and relaxed again more tightly. A fall of under 2% or 0.12 GPa isn't counted as a peak. The peak is the highest calculated point, so its strain can be off by half a step, and its stress can be about 2% low. The runs had no spin, and at the highest stress a start from parallel moments found no lower state. r²SCAN's path was tested near its highest stress, and further back if it was unstable there. The test took the phonons by finite displacements (Phonopy), at the 16 wavevectors of a supercell of 32 atoms with 256 k-points, and long waves in every direction from the elastic constants under that stress. It misses instabilities at other wavevectors, and any that has healed by that strain. Wavevectors are in the conventional cell's reciprocal vectors. A long wave's stiffness isn't given where a phonon at Γ is imaginary. There is no spin–orbit coupling, zero-point motion or temperature.", "known_errors": "Values of this sort haven't been checked against measurements. In a sample of cases, a finer k-mesh with less smearing moved most peaks by under 1%, but several metals' by up to 7%. Where a curve pauses, the mesh can also decide whether that pause counts as the first peak, and so change the value severalfold. Single points in a second code, our DFT code, on the same structures gave most peak stresses within 2%, and all over 1 GPa within 6%. A metal's first slope is less certain than its peak. ", "peak_stress_GPa": {"r2SCAN": 115.5, "PBEsol": 113.2, "RPBE": 104.6}, "agreement": "The methods span 10.9 GPa, or 10% of their mean size.", "strain_at_the_peak_percent": {"r2SCAN": 27.5, "PBEsol": 30.0, "RPBE": 27.5}, "how_the_path_ends": {"r2SCAN, PBEsol and RPBE": "The stress passes through a smooth peak."}, "earlier_instability": "In r²SCAN the path becomes unstable at about 12.8% strain and 87.3 GPa, which is 76% of its highest stress, by a soft phonon at Γ. Beyond that the crystal would leave this path. It may fail there, or turn into a less symmetric form that carries more, which wasn't followed.", "unstrained_crystal": {"space_group": "P-6m2 (187)", "conventional_cell_to_which_the_indices_refer": {"r2SCAN": {"a_ang": 2.902, "c_ang": 2.828, "gamma": 120.0}, "PBEsol": {"a_ang": 2.889, "c_ang": 2.82, "gamma": 120.0}, "RPBE": {"a_ang": 2.922, "c_ang": 2.849, "gamma": 120.0}}, "structure_r2SCAN": {"cell_ang": [[2.902, 0.0, 0.0], [-1.451, 2.513, 0.0], [0.0, 0.0, 2.828]], "atoms_ang": ["W 0.000 0.000 0.000", "C 0.000 1.675 1.414"]}}, "path_r2SCAN": {"columns": ["strain_percent", "stress_GPa", "enthalpy_meV_per_atom", "volume_change_percent", "strain_along_x_percent", "strain_along_y_percent", "the_W–C_bond_that_stretches_most_ang"], "rows": ["0.0 | 0.07 | 0.0 | 0.0 | 0.0 | 0.0 | 2.192", "1.0 | 9.44 | 3.1 | 0.6 | -0.2 | -0.2 | 2.199", "2.5 | 22.7 | 18.5 | 1.6 | -0.4 | -0.4 | 2.21", "5.0 | 42.4 | 70.6 | 3.3 | -0.8 | -0.8 | 2.228", "7.5 | 59.3 | 151.0 | 5.0 | -1.2 | -1.2 | 2.247", "10.0 | 73.8 | 255.4 | 6.6 | -1.6 | -1.6 | 2.267", "12.5 | 86.0 | 379.8 | 8.3 | -1.9 | -1.9 | 2.288", "15.0 | 96.3 | 520.8 | 10.0 | -2.2 | -2.2 | 2.309", "17.5 | 104.4 | 675.0 | 11.8 | -2.5 | -2.5 | 2.33", "20.0 | 110.0 | 838.7 | 13.4 | -2.8 | -2.8 | 2.352", "22.5 | 113.3 | 1007.7 | 14.7 | -3.2 | -3.2 | 2.373", "25.0 | 114.9 | 1179.0 | 16.0 | -3.7 | -3.7 | 2.393", "27.5 | 115.5 | 1350.3 | 17.3 | -4.1 | -4.1 | 2.415", "30.0 | 115.2 | 1520.5 | 18.6 | -4.5 | -4.5 | 2.437", "32.5 | 113.7 | 1687.9 | 19.9 | -4.9 | -4.9 | 2.46", "35.0 | 110.7 | 1850.4 | 20.9 | -5.4 | -5.4 | 2.481"]}, "tests_of_stability_r2SCAN": {"columns": ["strain_percent", "lowest_phonon", "stiffness_of_the_softest_long_wave_GPa"], "rows": ["10.0 | 3.19 THz at q = (0, 0, 0.25) | 203.1", "12.5 | 3.02 THz at q = (0, 0, 0.25) | 169.0", "15.0 | 8.01i THz at Γ | –", "22.5 | 11.55i THz at Γ | –"]}, "path_PBEsol_strain_percent_and_stress_GPa": "0.0 0.0; 1.0 9.13; 2.5 22.0; 5.0 41.2; 7.5 57.6; 10.0 71.8; 12.5 83.9; 15.0 94.0; 17.5 101.9; 20.0 107.1; 22.5 110.2; 25.0 111.9; 27.5 113.0; 30.0 113.2; 32.5 112.0; 35.0 109.8", "path_RPBE_strain_percent_and_stress_GPa": "0.0 -0.01; 1.0 8.59; 2.5 20.7; 5.0 38.8; 7.5 54.1; 10.0 67.3; 12.5 78.5; 15.0 87.8; 17.5 95.0; 20.0 99.8; 22.5 102.6; 25.0 104.0; 27.5 104.6; 30.0 104.4; 32.5 102.9; 35.0 100.4", "at_the_highest_stress_r2SCAN": {"space_group": "P-6m2 (187)", "stresses_xx_yy_zz_yz_xz_xy_GPa_tension_positive": [-0.04, -0.04, 115.5, 0.0, 0.0, 0.0], "bonds_in_the_cell_with_their_lengths_unstrained_and_here_ang": ["6 W–C: 2.19 to 2.42"], "structure": {"cell_ang": [[2.783, 0.0, 0.0], [-1.391, 2.41, 0.0], [0.0, 0.0, 3.606]], "atoms_ang": ["W 0.000 0.000 0.000", "C 0.000 1.607 1.803"]}}, "run_times": ["r²SCAN relaxation of the crystal, in VASP, 2 runs (2 atoms): 126 to 256 s each on 16 vCPUs (AMD EPYC).", "r²SCAN relaxations along the path, in VASP (2 atoms): 610 s on 16 vCPUs (AMD EPYC).", "r²SCAN single point at the peak, and a trial of moments, in VASP (2 atoms): 99 s on 16 vCPUs (AMD EPYC).", "r²SCAN phonons and stiffness of the unstrained crystal, in VASP (32 atoms): 1,684 s on 32 vCPUs (Intel Xeon).", "r²SCAN phonons and stiffness of the strained crystal, in VASP, 4 runs (32 atoms): 2,664 to 9,604 s each on 32 vCPUs (AMD EPYC, Intel Xeon).", "PBEsol relaxation of the crystal, in VASP (2 atoms): 69 s on 16 vCPUs (AMD EPYC).", "PBEsol relaxations along the path, in VASP (2 atoms): 329 s on 16 vCPUs (AMD EPYC).", "RPBE relaxation of the crystal, in VASP (2 atoms): 50 s on 16 vCPUs (AMD EPYC).", "RPBE relaxations along the path, in VASP (2 atoms): 248 s on 16 vCPUs (AMD EPYC)."]}